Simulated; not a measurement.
{"formula": "Fr2GeSe3", "space_group": "C2/m", "property": "orbital make-up of the electronic states", "method": {"name": "r²SCAN+rVV10, with Löwdin's projections of the states", "program": "our DFT code", "known_error": "In our tests on 61 crystals, our DFT code and VASP agreed within 0.05 eV on a centre and 1 point on a share nine times in ten, but another choice of orbitals often changes a share by 10 to 60% of itself, and typically moves a centre by 0.1 eV, or by 0.3 for an early metal's d and 0.7 for a metal's p."}, "notes": ["Our DFT code projects the states on free atoms' orbitals, made orthogonal by Löwdin's method, and our own script averages over energy, so counts and shares are approximate.", "A shell's centre is the mean energy of the middle 80% of its filled states, over all its element's atoms, and its marks are the means around their 10% and 90% points. Its count includes its share of the bonds, so a formally empty shell has one too.", "Energies are from the valence-band top, and states are counted down to −17 eV. A shell may have gaps between its marks, so its centre is a mean and needn't be a level. Weight in a distant band can pull a mark far out, and the centre too.", "The shares of the highest filled and the lowest empty state are means over any states that are degenerate with them. Those within 0.3 eV can differ, since a flatter band nearby can outweigh that state.", "The rest of the states lies in shells that aren't named, such as most elements' outer s, or in no orbital, as between the atoms. Most metals' empty p shells aren't projected on, so their neighbours' counts and shares take in part of that weight.", "These states are calculated without spin–orbit coupling, which would split Se 4p.", "The remaining notes are on the crystal's structure and ground state.", "Nearly all the compounds of Fr from which the hull is built are copies of like elements' compounds, so a missing competing phase is likelier than usual.", "The gap in r²SCAN+rVV10 is typically 20 to 30% too narrow, by our tests."], "structure": {"cell": {"a": 14.235, "b": 7.511, "c": 10.377, "beta": 123.47}, "sites": [["Fr", "4i", 0.0836, 0, 0.3598], ["Fr", "4i", 0.2978, 0, 0.1782], ["Ge", "4i", 0.3859, 0, 0.8186], ["Se", "4g", 0, 0.2627, 0], ["Se", "4i", 0.2083, 0, 0.773], ["Se", "4i", 0.3948, 0, 0.604]], "relaxed_in": "r²SCAN+rVV10", "starting_structure": "a guess, made by putting other elements into another crystal's structure, with its cell estimated from like compounds, by learned potentials and a fit to DFT's volumes"}, "values": {"filled_shells": {"Ge 4s": {"electrons_per_atom": 1.3, "centre_eV": -9.12, "lower_mark_eV": -13.8, "upper_mark_eV": -6.3}, "Ge 4p": {"electrons_per_atom": 2.3, "centre_eV": null, "lower_mark_eV": null, "upper_mark_eV": -2.2}, "Se 4p": {"electrons_per_atom": 4.8, "centre_eV": -1.34, "lower_mark_eV": -4.7, "upper_mark_eV": -0.2}}, "shares_within_0.3_eV_of_the_valence_band_top_percent": {"Se 4p": 96, "the rest": 4}, "shares_within_0.3_eV_of_the_conduction_band_bottom_percent": {"Se 4p": 51, "Ge 4s": 28, "Ge 4p": 8, "the rest": 14}, "shares_of_the_highest_filled_state_percent": {"Se 4p": 97, "the rest": 3}, "shares_of_the_lowest_empty_state_percent": {"Se 4p": 43, "Ge 4s": 27, "Ge 4p": 10, "the rest": 21}}, "ground_state": {"method": "r²SCAN+rVV10", "program": "our DFT code", "energy_above_hull_meV_per_atom": 0, "magnetic_order": "none"}, "notes_on_the_results": {"notes": ["Part of Ge 4p lies far down, among the s bands, which pull its lower mark down to −12.1 eV, and can pull its centre too, which comes out at −5.06 eV, so neither is given as a value."]}, "run_times": {"this_property": ["Our DFT code, r²SCAN+rVV10 single point with density of states (12 atoms, 4×4×4 k-mesh, 9×9×9 k-mesh for the density of states): 2.3 min on 16 vCPUs (Intel Xeon)."]}}